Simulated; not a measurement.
{"formula": "La5Pt2In4", "space_group": "Pbam", "property": "Bader charges", "method": {"name": "r²SCAN, with Bader's analysis of the density", "program": "our DFT code", "known_error": "In our tests on over 100 crystals, our DFT code's and VASP's mean charges of an element differed by 0.01 e in the median, and by about 0.3 e at most, in perchlorates, where our DFT code's match a calculation with all the electrons."}, "notes": ["Sites are numbered by element in the order of the structure's list, and are given only where an element's atoms differ by 0.05 e or more.", "A Bader charge is not an oxidation state: in a salt it's usually smaller, and in an alloy it also counts how the atoms share the space.", "Our own script averages the atoms' charges, and gives any maximum of the density on a bond between two like atoms of a non-metal or metalloid to those atoms.", "Electrons between the atoms, as in an electride, count as an atom's unless the density has a maximum there.", "The values leave out spin–orbit coupling."], "caution": "The crystal's structure or ground state is in some doubt; see the notes after the results.", "values": {"mean_charges_e": {"La": 1.33, "Pt": -1.65, "In": -0.83}, "charges_of_unlike_sites_e": {"La1": 1.12, "La2": 1.28, "La3": 1.47, "In1": -0.77, "In2": -0.9}, "mean_basin_volumes_Å3": {"La": 24.1, "Pt": 28.4, "In": 32.5}}, "structure": {"cell": {"a": 8.397, "b": 18.866, "c": 3.881}, "sites": [["La", "2a", 0, 0, 0], ["La", "4g", 0.1193, 0.4155, 0], ["La", "4g", 0.2443, 0.2245, 0], ["Pt", "4h", 0.013, 0.3042, 0.5], ["In", "4h", 0.0603, 0.8512, 0.5], ["In", "4h", 0.2117, 0.572, 0.5]], "relaxed_in": "r²SCAN", "starting_structure": "a guess, made by putting other elements into another crystal's structure, and relaxing or resizing it with learned potentials"}, "ground_state": {"method": "r²SCAN", "program": "our DFT code", "energy_above_hull_meV_per_atom": 0, "magnetic_order": "ferromagnetic", "kind_of_order_is_decided_in_this_method": false}, "notes_on_the_results": {"notes": ["The remaining notes are on the crystal's structure and ground state.", "The magnetic order is undecided, since a rougher run with opposed spins, which are slight within the atomic spheres, ended near or below parallel spins and wasn't followed up. DFT often gives a metal weak moments that the real one lacks, so this one's may not be real."]}, "run_times": {"this_property": ["Our DFT code, r²SCAN single point with Bader charges (22 atoms, 144 k-points, spin-polarised): 6.6 min on 16 vCPUs (Intel Xeon)."]}}